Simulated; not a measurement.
{"formula": "Mn3Ni2", "space_group": "P4/mmm", "property": "plasma frequency and Fermi velocity", "method": {"name": "r²SCAN", "program": "The DFT code and BoltzTraP2 26.3.1", "known_error": "In our tests on 28 metals, its plasma frequencies missed the measured ones by 13% in the median and were mostly too high, most of all in the magnets Fe and FeSn, at 1.7 and 2.6 times the measured."}, "notes": ["BoltzTraP2 interpolated the bands from 390 irreducible k-points. The sums over the Fermi surface are at 300 K, without spin–orbit coupling. The plasma frequency is Drude's, unscreened. All electrons are taken to have one mean free path λ, which isn't calculated. Correlations that make electrons heavier are left out.", "These are the figures of the magnetic order that is given, and can change much with that order.", "The remaining notes are on the crystal's structure and ground state.", "r²SCAN can give a metal moments that are too large, or that the real one lacks, and can choose the wrong order.", "r²SCAN's large moments on Mn made several metals' volumes over 5% too large in our tests."], "values": {"plasma_frequency_eV": 4.45, "rms_fermi_velocity_1e5_m_per_s": 5.0, "resistivity_times_mean_free_path_1e-16_ohm_m2": 14.4, "lowest_plasma_frequency_eV": 3.91, "highest_plasma_frequency_eV": 4.69, "resistivity_times_mean_free_path_along_best_axis_1e-16_ohm_m2": 12.5, "resistivity_times_mean_free_path_along_worst_axis_1e-16_ohm_m2": 20.9, "spin_polarisation_of_current_percent": 68}, "structure": {"cell": {"a": 2.894, "c": 15.382}, "sites": [["Mn", "1a", 0, 0, 0], ["Mn", "1d", 0.5, 0.5, 0.5], ["Mn", "2g", 0, 0, 0.1921], ["Mn", "2g", 0, 0, 0.3862], ["Ni", "2h", 0.5, 0.5, 0.0957], ["Ni", "2h", 0.5, 0.5, 0.2881]], "relaxed_in": "r²SCAN", "starting_structure": "a guess, made by putting other elements into another crystal's structure, and relaxing or resizing it with learned potentials"}, "ground_state": {"method": "r²SCAN", "program": "dft", "energy_above_hull_meV_per_atom": 0, "magnetic_order": "ferrimagnetic"}, "notes_on_the_results": {"notes": ["The plasma frequency is 4.69 eV in the ab plane and 3.91 along c, with a root mean square of 4.45.", "The resistivity times λ is 12.5 × 10⁻¹⁶ Ω m² in the ab plane and 20.9 along c, with a harmonic mean of 14.4.", "The mean plasma frequency is 4.07 eV for the majority spin and 1.78 eV for the minority spin, which add in squares. In these sums the two spins have 0.18 and 0.21 states per eV and atom, with root-mean-square velocities of 6.69 and 2.75 × 10⁵ m/s. With one relaxation time, the current's spin polarisation is 68%, in favour of the majority spin."]}, "run_times": {"this_property": ["r²SCAN single point with band energies, 6 runs (10 atoms, 676 k-points, spin-polarised): from 16 s (bands at 77 k-points) to 33 s (bands at 320 k-points) on 16 vCPUs (AMD EPYC), summing to 2.3 min.", "BoltzTraP2, band interpolation and Boltzmann transport, 3 runs (10 atoms, 20 bands): from 14 s (162 irreducible k-points) to 15 s (77 irreducible k-points) on 4 vCPUs (AMD EPYC), summing to 43 s.", "Together these used 40 vCPU-minutes."]}}